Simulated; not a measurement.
{"formula": "PdAl4Ge", "space_group": "I4_1/amd", "property": "Bader charges", "method": {"name": "r²SCAN, with Bader's analysis of the density", "program": "our DFT code", "known_error": "In our tests on over 100 crystals, our DFT code's and VASP's mean charges of an element differed by 0.01 e in the median, and by about 0.3 e at most, in perchlorates, where our DFT code's match a calculation with all the electrons."}, "notes": ["A Bader charge is not an oxidation state: in a salt it's usually smaller, and in an alloy it also counts how the atoms share the space.", "Our own script averages the atoms' charges, and gives any maximum of the density on a bond between two like atoms of a non-metal or metalloid to those atoms.", "Electrons between the atoms, as in an electride, count as an atom's unless the density has a maximum there."], "values": {"mean_charges_e": {"Pd": -3.99, "Al": 1.66, "Ge": -2.64}, "mean_basin_volumes_Å3": {"Pd": 37.0, "Al": 9.3, "Ge": 32.8}}, "structure": {"origin_choice": 2, "cell": {"a": 6.009, "c": 11.843}, "sites": [["Pd", "4a", 0, 0.75, 0.125], ["Al", "16f", 0.2332, 0, 0], ["Ge", "4b", 0, 0.25, 0.375]], "relaxed_in": "r²SCAN", "starting_structure": "a guess, made by putting other elements into another crystal's structure, and relaxing or resizing it with learned potentials"}, "ground_state": {"method": "r²SCAN", "program": "our DFT code", "energy_above_hull_meV_per_atom": 3, "magnetic_order": "none"}, "run_times": {"this_property": ["Our DFT code, r²SCAN single point with Bader charges (12 atoms, 432 k-points): 26 s on 4 vCPUs (AMD EPYC)."]}}